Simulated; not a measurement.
{"material": "Pbam Ru₅Si₃(110) on Fd-3m Ge(110)", "family": "metals on semiconductors and insulators", "design": {"substrate": "Ge", "film": "Ru5Si3", "fit": 1}, "method": "One abrupt interface between two stoichiometric slabs in vacuum, at 0 K, with the film strained to the substrate. Each crystal was relaxed beforehand in r²SCAN+rVV10 in VASP. The learned potential PET-MAD ranked its faces and endings, and with D3 chose the arrangement, and but for a ferromagnet set the film's thinning and inner displacements and each slab's far face, which DFT holds as they are. r²SCAN+rVV10 in our DFT code (PAW, 480 eV, dipole correction) relaxed up to 6 Å on each side of the interface, and the same atoms of each slab alone, for up to three pairs of endings. The values are those of the pair with the highest work of separation less what its two cuts cost in the potential. Band edges are those of the unstrained bulk crystals in HSE06, plus any spin–orbit shift from r²SCAN in VASP, lined up by the atoms' potentials in each slab's middle, and followed to the interface along any field there.", "check_against_measurements": {"summary": "The barriers were compared with published measurements on 249 pairs, whatever face was measured and with a pair's two barriers related by its measured gap, and were 0.45 eV off for electrons and 0.53 for holes (root mean square), with the largest misses on wide gaps. Their differences between two substrates under one metal beat predicting none, though for electrons only narrowly without the gaps of over 5 eV, but those between two metals on one substrate didn't: they were 0.44 eV off against 0.38, though 70% of those measured at 0.2 eV or more had the right sign. The works were compared with those of 62 pairs, mostly from liquid drops on ceramics or glass and then raised by 28% (the median by which the solid metals' calculated surface energies exceed their liquids' measured surface tensions), and were 0.76 J/m² too high on average, most of all on nitrides, SiC and diamond, and their differences were worse than predicting none (1.04 against 0.54 J/m²). The dipole is unchecked. Where two metals' barriers were calculated to differ by 0.65 eV or more, the measured difference was typically a third of that, so a ranking of metals is the calculation's, and may not hold in real contacts. The 25 electron barriers that were calculated at 0.6 eV or less, with 1.5 eV or more for holes, were 0.5 eV too low on average. About a fifth of the library was added after this comparison: most of its magnets, ordered alloys and semimetals, every crystal of over 24 atoms, and those with Pr, Nd or a noble gas. Eleven electron barriers with those metals, seven of them Cr's, were then 0.77 eV off, or 0.43 without Cr on BN, which was 2.2 eV too low. Three more were stopped unfinished.", "properties": {"electron barrier": {"bar": "missed, with an error in a change of substrate of 0.63 eV, against a bar of 0.40 and 1.31 for predicting no change", "least_change_taken_as_resolved": "0.65 eV"}, "hole barrier": {"bar": "missed, with an error in a change of substrate of 0.80 eV, against a bar of 0.40 and 1.71 for predicting no change", "least_change_taken_as_resolved": "0.8 eV"}}, "failed": {"a barrier's change between two metals on one substrate": "an error of 0.44 eV, against a bar of 0.40 and 0.38 for predicting no change", "work of separation": "an error in a change of 1.04 J/m², against a bar of 0.45 and 0.54 for predicting no change"}}, "warnings": ["Nothing tests whether the two crystals would react, or whether this interface could be grown. Other faces, endings or oxygen contents can give very different values."], "caution": "Some of these results are doubtful; see the notes after them.", "substrate": {"formula": "Ge", "space_group": "Fd-3m", "lattice_lengths_A": [5.658, 5.658, 5.658], "face": "(110)", "cells_in_the_ending": 1, "outer_planes_before_relaxing": "Ge₂, Ge₂ at 2.0 Å", "hse06_gap_eV": 0.67, "spin_orbit_coupling_included": true, "bare_ionisation_energy_eV": 4.62, "bare_electron_affinity_eV": 3.95}, "film": {"formula": "Ru5Si3", "space_group": "Pbam", "lattice_lengths_A": [5.232, 9.775, 4.016], "face": "(110)", "cells_in_the_ending": 1, "outer_planes_before_relaxing": "Ru₂, RuSi₂ at 0.4 Å, Ru at 0.6 Å, RuSi at 1.5 Å", "bare_work_function_eV": 4.82}, "fit": "1 cell of Ru₅Si₃(110) on 2 of Ge(110), with [001] along [1-10], in 45.3 Å² and 96 atoms; the film is strained by +2.1% and −0.4% in the plane and −0.5% along its normal", "values": {"electron_barrier_eV": 0.65, "hole_barrier_eV": 0.02, "work_of_separation_J_per_m2": 3.28, "shortest_distance_across_A": 2.44, "interface_dipole_eV": 0.22}, "standard_errors": {"work_of_separation_J_per_m2": 0.13, "electron_barrier_eV": 0.06, "hole_barrier_eV": 0.06, "interface_dipole_eV": 0.06, "shortest_distance_across_A": 0.05}, "definitions": {"electron_barrier_eV": "The substrate's conduction edge less the Fermi level.", "hole_barrier_eV": "The Fermi level less the substrate's valence edge.", "work_of_separation_J_per_m2": "The energy to part the interface into two relaxed slabs, with the film still strained.", "shortest_distance_across_A": "The shortest distance between an atom of the substrate and one of the film.", "interface_dipole_eV": "How far joining raises the film's levels against the substrate's, from where a common vacuum level puts them.", "standard_errors": "Rough allowances for tied endings, a field in a slab or charge in r²SCAN's bands. They aren't statistical, and leave out the method's own error."}, "search": ["the learned potential PET-MAD, with D3's dispersion, relaxed 30 placings of 3 pairs of endings, and has a work of separation of 3.20 J/m² for this one", "Ge ends, before relaxing and in one cell of its face, in Ge₂, Ge₂ at 2.0 Å", "Ru₅Si₃ ends, before relaxing and in one cell of its face, in Ru₂, RuSi₂ at 0.4 Å, Ru at 0.6 Å, RuSi at 1.5 Å"], "other_endings": ["in the same DFT with Ru₅Si₃ ending in Ru, Ru₂Si₂ at 0.5 Å, Ru at 1.1 Å, RuSi at 1.7 Å, which ranks 0.10 J/m² behind: electron barrier 0.57 eV, hole barrier 0.10 eV, dipole +0.17 eV and work of separation 3.26 J/m²", "in the same DFT with Ru₅Si₃ ending in RuSi, Ru at 0.7 Å, Ru₂Si₂ at 1.2 Å, Ru at 1.8 Å, which ranks 0.26 J/m² behind: electron barrier 0.53 eV, hole barrier 0.14 eV, dipole +0.33 eV and work of separation 3.02 J/m²", "another pair of endings ties with the first, in this ranking or in the potential's alone, so its values could have come first"], "bonding": "shortest distance across 2.44 Å (Ru–Ge, the film's atom first); contacts within 1.17 times their covalent radii and 0.7 Å of both atoms' shortest: Ru–Ge 17.7 per nm² at 2.44–2.62 Å, Si–Ge 4.4 per nm² at 2.54–2.66 Å", "structure": {"cell_A": [[4.001, 0.0, 0.0], [0.0, 11.316, 0.0], [0.0, 0.0, 50.4]], "symbols": "Ge Ge Ge Ge Ge Ge Ge Ge Ge Ge Ge Ge Ge Ge Ge Ge Ge Ge Ge Ge Ge Ge H H Ge Ge Ge Ge Ge Ge Ge Ge Ge Ge Ge Ge Ge Ge Ge Ge Ge Ge Ge Ge Ge Ge H H Si Ru Ru Si Ru Ru Si Ru Ru Si Ru Ru Si Si Ru Ru Si Ru Ru Si Ru Ru Si Ru Ru Si Ru Ru Si Si Ru Ru Si Ru Ru Si Ru Ru Si Ru Ru Si Ru Ru Si Si Ru Ru", "substrate_atoms": 48, "positions_from_the_learned_potential_A": [[2.0, 4.23, 8.64], [0.0, 2.85, 8.64], [0.0, 1.42, 10.61], [2.0, 0.0, 10.61], [2.0, 4.25, 12.61], [0.0, 2.83, 12.61], [0.0, 1.41, 14.61], [2.0, 5.66, 14.61], [2.0, 4.24, 16.61], [0.0, 2.83, 16.61], [0.0, 1.41, 18.61], [2.0, 0.0, 18.61], [2.0, 4.24, 20.61], [0.0, 2.83, 20.61], [0.0, 1.41, 22.61], [2.0, 5.66, 22.61], [2.0, 4.24, 24.63], [4.0, 2.84, 24.6], [4.0, 1.44, 26.59], [2.0, 0.04, 26.65], [2.0, 4.73, 28.98], [3.99, 2.5, 28.79], [2.0, 5.14, 7.39], [0.01, 1.94, 7.39], [2.0, 9.89, 8.64], [0.0, 8.51, 8.64], [0.0, 7.08, 10.61], [2.0, 5.66, 10.61], [2.0, 9.9, 12.61], [0.0, 8.49, 12.61], [0.0, 7.07, 14.61], [2.0, 11.32, 14.61], [2.0, 9.9, 16.61], [0.0, 8.49, 16.61], [0.0, 7.07, 18.61], [2.0, 5.66, 18.61], [2.0, 9.9, 20.61], [0.0, 8.49, 20.61], [0.0, 7.07, 22.61], [2.0, 11.32, 22.61], [2.0, 9.92, 24.65], [4.0, 8.5, 24.6], [0.0, 7.01, 26.55], [2.0, 5.61, 26.66], [1.99, 9.95, 28.71], [3.99, 8.51, 28.42], [2.0, 10.79, 7.39], [0.01, 7.6, 7.39], [1.99, 1.04, 43.01], [2.0, 9.91, 42.79], [0.0, 2.89, 42.57], [2.0, 7.41, 41.85], [4.0, 5.84, 41.93], [3.99, 0.23, 41.86], [2.0, 4.25, 41.96], [4.0, 8.8, 41.55], [2.0, 2.05, 40.9], [2.0, 10.68, 40.63], [4.0, 3.8, 40.07], [2.0, 5.65, 39.97], [4.0, 1.42, 39.66], [4.0, 7.07, 39.77], [2.0, 8.39, 39.47], [4.0, 10.31, 39.39], [2.0, 3.54, 38.66], [2.0, 0.83, 38.44], [4.0, 5.48, 37.98], [2.0, 9.84, 37.49], [4.0, 8.31, 37.45], [4.0, 2.66, 37.45], [2.0, 6.78, 37.4], [4.0, 11.14, 36.92], [2.0, 4.46, 36.42], [2.0, 1.77, 36.23], [4.0, 6.28, 35.48], [2.0, 8.19, 35.4], [4.0, 3.89, 35.22], [4.0, 9.51, 35.11], [2.0, 10.92, 34.99], [4.0, 1.5, 34.86], [2.0, 6.16, 34.05], [2.0, 3.23, 34.02], [4.0, 7.89, 33.26], [2.0, 1.01, 33.04], [4.0, 10.78, 32.96], [4.0, 5.05, 33.07], [2.0, 9.12, 32.6], [4.0, 2.37, 32.36], [2.0, 6.52, 31.6], [2.0, 4.1, 31.89], [4.0, 9.06, 30.85], [1.99, 10.9, 30.94], [4.0, 6.82, 30.46], [3.99, 0.76, 30.65], [2.0, 2.43, 30.25], [4.0, 4.51, 30.37]], "relaxed_positions_A": [[2.0, 4.23, 8.64], [0.0, 2.85, 8.64], [0.0, 1.42, 10.61], [2.0, 0.0, 10.61], [2.0, 4.25, 12.61], [0.0, 2.83, 12.61], [0.0, 1.41, 14.61], [2.0, 5.66, 14.61], [2.0, 4.24, 16.61], [0.0, 2.83, 16.61], [0.0, 1.41, 18.61], [2.0, 0.0, 18.61], [2.0, 4.24, 20.61], [0.0, 2.83, 20.61], [0.0, 1.41, 22.61], [2.0, 5.66, 22.61], [2.0, 4.25, 24.61], [4.0, 2.87, 24.58], [4.0, 1.48, 26.55], [2.0, 0.07, 26.62], [2.0, 4.66, 28.96], [4.0, 2.48, 28.78], [2.0, 5.14, 7.39], [0.01, 1.94, 7.39], [2.0, 9.89, 8.64], [0.0, 8.51, 8.64], [0.0, 7.08, 10.61], [2.0, 5.66, 10.61], [2.0, 9.9, 12.61], [0.0, 8.49, 12.61], [0.0, 7.07, 14.61], [2.0, 11.32, 14.61], [2.0, 9.9, 16.61], [0.0, 8.49, 16.61], [0.0, 7.07, 18.61], [2.0, 5.66, 18.61], [2.0, 9.9, 20.61], [0.0, 8.49, 20.61], [0.0, 7.07, 22.61], [2.0, 11.32, 22.61], [2.0, 9.92, 24.64], [4.0, 8.5, 24.61], [-0.0, 7.02, 26.58], [2.0, 5.61, 26.66], [2.0, 10.0, 28.65], [4.0, 8.57, 28.45], [2.0, 10.79, 7.39], [0.01, 7.6, 7.39], [2.0, 0.98, 43.06], [2.0, 9.85, 42.84], [0.0, 2.82, 42.62], [2.0, 7.35, 41.9], [4.0, 5.78, 41.97], [4.0, 0.17, 41.91], [2.0, 4.19, 42.01], [4.0, 8.73, 41.6], [2.0, 1.99, 40.94], [2.0, 10.61, 40.67], [4.0, 3.74, 40.12], [2.0, 5.59, 40.01], [4.0, 1.36, 39.71], [4.0, 7.01, 39.81], [2.0, 8.32, 39.52], [4.0, 10.25, 39.44], [2.0, 3.47, 38.7], [2.0, 0.77, 38.49], [4.0, 5.41, 38.03], [2.0, 9.77, 37.54], [4.0, 8.25, 37.5], [4.0, 2.59, 37.5], [2.0, 6.72, 37.45], [4.0, 11.08, 36.97], [2.0, 4.39, 36.47], [2.0, 1.71, 36.27], [4.0, 6.22, 35.52], [2.0, 8.13, 35.45], [4.0, 3.84, 35.26], [4.0, 9.46, 35.15], [2.0, 10.86, 35.02], [4.0, 1.44, 34.9], [2.0, 6.15, 34.05], [2.0, 3.17, 34.05], [4.0, 7.86, 33.28], [2.0, 0.96, 33.1], [4.0, 10.76, 32.97], [4.0, 5.02, 33.1], [2.0, 9.11, 32.66], [4.0, 2.34, 32.37], [2.0, 6.43, 31.61], [2.0, 4.04, 31.9], [4.0, 9.04, 30.89], [2.0, 10.83, 30.94], [4.0, 6.82, 30.45], [4.0, 0.74, 30.63], [2.0, 2.38, 30.25], [4.0, 4.48, 30.36]], "largest_force_eV_per_A": 0.058}, "notes_on_the_results": {"known_limit": "Against measurements of liquid metals on crystals with a gap, this method's works of separation did worse than predicting no change. They are those of ideal, clean faces, and can be many times the measured ones, above all on diamond, SiC and nitrides. Where a line on other endings gives only their values, their warnings weren't printed. Such an ending may have a field, charge in its bands, next to no gap or rearranged atoms, as about half of those in a test of junctions did. Our DFT code often warns that a k-mesh, which is shifted off Γ, lacks the crystal's symmetry. For 107 bulk crystals with that warning, the HSE06 gaps were within 0.1 eV of VASP's. Its effect on the slabs is untested. A slab of diamond, Si, Ge or a Si–Ge alloy has its far face, away from the interface, capped with hydrogen, which the counts of atoms include."}, "run_times": ["structure search with the learned potential PET-MAD and D3 (96 atoms): 207 s on 16 vCPUs (AMD EPYC).", "r²SCAN+rVV10 potentials and edges of a bulk crystal in our DFT code (2 atoms): 3 s on 16 vCPUs (AMD EPYC).", "HSE06 band edges of a bulk crystal in our DFT code (2 atoms): 4 s on 16 vCPUs (AMD EPYC).", "r²SCAN+rVV10 relaxation of a slab in our DFT code, 7 runs (48 to 96 atoms): 67 to 392 s each on 16 vCPUs (AMD EPYC, Intel Xeon).", "r²SCAN+rVV10 single point of a slab in our DFT code, 7 runs (48 to 96 atoms): 46 to 498 s each on 16 vCPUs (AMD EPYC, Intel Xeon)."]}